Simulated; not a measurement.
{"series": "Local modes of N_O–H_i(0) across hosts", "what_changes": "the host", "about": "These values are gathered from the members' own records, and the series may have further members that aren't given here. A pair of members is compared in the methods that have both. The methods disagree on it if two put it in opposite orders, each by more than any stated margin, and it's otherwise too close to tell if one is within that margin. Signs are counted likewise. A percentage is null where the mean size is within the margin. Agreement between methods doesn't show that they're right.", "quantities": [{"quantity": "the harmonic wavenumber of the highest local vibrational mode of the defect's light atoms and their neighbours, in cm⁻¹", "methods_and_checks": ["Plane-wave PAW DFT in VASP, by finite displacements, in cells of 64 to 224 sites. Each method relaxes the defect itself, on one fixed lattice. A mode counts as local only outside the host's phonon bands, so a defect with none may still vibrate faster than one whose mode lies in a gap between them. Another method's value is for the mode that is highest in r²SCAN, though it may not be that method's own highest. It's r²SCAN's value times their ratio, which may be from a smaller cell or fewer k-points. A small v is a vacancy. For modes of H, r²SCAN passed a check against 43 measured lines, mostly stretches, in Si, Ge, III–V and II–VI compounds and oxides. Taking the anharmonic fundamental where one is given, it was 3.3% off on average and 12% at worst, and its changes between defects in one host were 15% off, with the right sign in all 61 that were over 3%. Ten of those stretches have only a harmonic value, which was 5% too high on average. With the same anharmonic shifts, HSE06 was about 4% off (mostly too high), PBEsol 6% (mostly too low) and RPBE 3%."], "members": [{"member": "anatase TiO₂", "note": "In r²SCAN it lies 280% above the host's phonon bands. The light atom with the largest share is H (94%), which is nearest to N at 1.03 Å.", "r²SCAN": 3366.0, "HSE06": 3409.0, "PBEsol": 3225.0, "RPBE": 3314.0}, {"member": "bixbyite In₂O₃", "note": "In r²SCAN it lies 430% above the host's phonon bands. The light atom with the largest share is H (94%), which is nearest to N at 1.03 Å.", "r²SCAN": 3330.0, "HSE06": 3376.0, "PBEsol": 3169.0, "RPBE": 3260.0}, {"member": "bixbyite Sc₂O₃", "note": "In r²SCAN it lies 372% above the host's phonon bands. The light atom with the largest share is H (94%), which is nearest to N at 1.03 Å and Sc at 2.19 Å.", "r²SCAN": 3316.0, "HSE06": 3361.0, "PBEsol": 3139.0, "RPBE": 3237.0}, {"member": "bixbyite Y₂O₃", "note": "In r²SCAN it lies 430% above the host's phonon bands. The light atom with the largest share is H (94%), which is nearest to N at 1.03 Å and Y at 2.36 Å.", "r²SCAN": 3279.0, "HSE06": 3327.0, "PBEsol": 3140.0, "RPBE": 3213.0}, {"member": "crystalline InGaZnO₄, with Ga and Zn ordered in rows", "note": "In r²SCAN it lies 404% above the host's phonon bands. The light atom with the largest share is H (94%), which is nearest to N at 1.01 Å.", "r²SCAN": 3516.0, "HSE06": 3561.0, "PBEsol": 3356.0, "RPBE": 3433.0}, {"member": "cuprite Cu₂O", "note": "In r²SCAN it lies 360% above the host's phonon bands. The light atom with the largest share is H (94%), which is nearest to N at 1.05 Å and Cu at 1.98 Å. Its form may be metastable in r²SCAN.", "r²SCAN": 2983.0, "HSE06": 3109.0, "PBEsol": 2821.0, "RPBE": 3048.0}, {"member": "hafnon, HfSiO₄", "note": "In r²SCAN it lies 201% above the host's phonon bands. The light atom with the largest share is H (94%), which is nearest to N at 1.03 Å and Hf at 2.39 Å.", "r²SCAN": 3366.0, "HSE06": 3400.0, "PBEsol": 3210.0, "RPBE": 3304.0}, {"member": "hexagonal La₂O₃", "note": "In r²SCAN it lies 515% above the host's phonon bands. The light atom with the largest share is H (93%), which is nearest to N at 1.02 Å and La at 2.44 Å.", "r²SCAN": 3393.0, "HSE06": 3430.0, "PBEsol": 3262.0, "RPBE": 3309.0}, {"member": "litharge-type SnO", "note": "In r²SCAN it lies 517% above the host's phonon bands. The light atom with the largest share is H (94%), which is nearest to N at 1.02 Å.", "r²SCAN": 3298.0, "HSE06": 3367.0, "PBEsol": 3188.0, "RPBE": 3281.0}, {"member": "monoclinic HfO₂", "note": "In r²SCAN it lies 313% above the host's phonon bands. The light atom with the largest share is H (94%), which is nearest to N at 1.02 Å and Hf at 2.38 Å.", "r²SCAN": 3385.0, "HSE06": 3421.0, "PBEsol": 3247.0, "RPBE": 3346.0}, {"member": "monoclinic ZrO₂", "note": "In r²SCAN it lies 320% above the host's phonon bands. The light atom with the largest share is H (94%), which is nearest to N at 1.02 Å and Zr at 2.39 Å.", "r²SCAN": 3383.0, "HSE06": 3412.0, "PBEsol": 3240.0, "RPBE": 3338.0}, {"member": "orthorhombic Si₂N₂O", "note": "In r²SCAN it lies 191% above the host's phonon bands. The light atom with the largest share is H (94%), which is nearest to N at 1.01 Å.", "r²SCAN": 3513.0, "HSE06": 3566.0, "PBEsol": 3419.0, "RPBE": 3485.0}, {"member": "polar orthorhombic HfO₂", "note": "In r²SCAN it lies 336% above the host's phonon bands. The light atom with the largest share is H (94%), which is nearest to N at 1.02 Å and Hf at 2.40 Å.", "r²SCAN": 3431.0, "HSE06": 3464.0, "PBEsol": 3288.0, "RPBE": 3373.0}, {"member": "quartz-type GeO₂", "note": "In r²SCAN it lies 247% above the host's phonon bands. The light atom with the largest share is H (94%), which is nearest to N at 1.02 Å.", "r²SCAN": 3417.0, "HSE06": 3481.0, "PBEsol": 3270.0, "RPBE": 3353.0}, {"member": "rhombohedral LaAlO₃", "note": "In r²SCAN it lies 366% above the host's phonon bands. The light atom with the largest share is H (94%), which is nearest to N at 1.00 Å and La at 2.31 Å.", "r²SCAN": 3575.0, "HSE06": 3599.0, "PBEsol": 3384.0, "RPBE": 3457.0}, {"member": "rock-salt MgO", "note": "In r²SCAN it lies 393% above the host's phonon bands. The light atom with the largest share is H (93%), which is nearest to N at 1.01 Å and Mg at 1.86 Å.", "r²SCAN": 3464.0, "HSE06": 3502.0, "PBEsol": 3304.0, "RPBE": 3368.0}, {"member": "rutile GeO₂", "note": "In r²SCAN it lies 295% above the host's phonon bands. The light atom with the largest share is H (94%), which is nearest to N at 1.02 Å.", "r²SCAN": 3409.0, "HSE06": 3449.0, "PBEsol": 3216.0, "RPBE": 3327.0}, {"member": "rutile SnO₂", "note": "In r²SCAN it lies 336% above the host's phonon bands. The light atom with the largest share is H (94%), which is nearest to N at 1.02 Å.", "r²SCAN": 3371.0, "HSE06": 3419.0, "PBEsol": 3203.0, "RPBE": 3291.0}, {"member": "wurtzite ZnO", "note": "In r²SCAN it lies 465% above the host's phonon bands. The light atom with the largest share is H (93%), which is nearest to N at 1.03 Å.", "r²SCAN": 3300.0, "HSE06": 3363.0, "PBEsol": 3149.0, "RPBE": 3248.0}, {"member": "α-Al₂O₃", "note": "In r²SCAN it lies 286% above the host's phonon bands. The light atom with the largest share is H (94%), which is nearest to N at 1.02 Å.", "r²SCAN": 3387.0, "HSE06": 3417.0, "PBEsol": 3220.0, "RPBE": 3301.0}, {"member": "α-quartz SiO₂", "note": "In r²SCAN it lies 185% above the host's phonon bands. The light atom with the largest share is H (94%), which is nearest to N at 1.02 Å.", "r²SCAN": 3494.0, "HSE06": 3540.0, "PBEsol": 3383.0, "RPBE": 3460.0}, {"member": "β-Ga₂O₃", "note": "In r²SCAN it lies 296% above the host's phonon bands. The light atom with the largest share is H (94%), which is nearest to N at 1.03 Å.", "r²SCAN": 3205.0, "HSE06": 3257.0, "PBEsol": 3010.0, "RPBE": 3144.0}, {"member": "θ-Al₂O₃", "note": "In r²SCAN it lies 272% above the host's phonon bands. The light atom with the largest share is H (94%), which is nearest to N at 1.01 Å.", "r²SCAN": 3550.0, "HSE06": 3586.0, "PBEsol": 3410.0, "RPBE": 3488.0}], "agreement": {"margin": 10.0, "all methods": {"on_each_member's_sign": {"agree": 23, "disagree": 0}, "on_each_pair's_order": {"agree": 212, "disagree": 14, "too_close_to_tell": 27}}, "HSE06 against r²SCAN": {"on_each_member's_sign": {"agree": 23, "disagree": 0}, "on_each_pair's_order": {"agree": 232, "disagree": 1, "too_close_to_tell": 20}, "mean_difference": 47.2, "mean_absolute_difference_as_percent_of_the_mean_size": 1.4, "mean_absolute_difference_in_changes_between_members_as_percent_of_their_mean_size": 14.4}, "PBEsol against r²SCAN": {"on_each_member's_sign": {"agree": 23, "disagree": 0}, "on_each_pair's_order": {"agree": 222, "disagree": 8, "too_close_to_tell": 23}, "mean_difference": -151.0, "mean_absolute_difference_as_percent_of_the_mean_size": 4.5, "mean_absolute_difference_in_changes_between_members_as_percent_of_their_mean_size": 21.8}, "RPBE against r²SCAN": {"on_each_member's_sign": {"agree": 23, "disagree": 0}, "on_each_pair's_order": {"agree": 223, "disagree": 9, "too_close_to_tell": 21}, "mean_difference": -58.8, "mean_absolute_difference_as_percent_of_the_mean_size": 1.9, "mean_absolute_difference_in_changes_between_members_as_percent_of_their_mean_size": 26.9}}}]}